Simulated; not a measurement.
{"formula": "Ca6Cu2Si7", "space_group": "C2/m", "property": "orbital make-up of the electronic states", "method": {"name": "r²SCAN, with Löwdin's projections of the states", "program": "our DFT code", "known_error": "In our tests on 61 crystals, our DFT code and VASP agreed within 0.05 eV on a centre and 1 point on a share nine times in ten, but another choice of orbitals often changes a share by 10 to 60% of itself, and typically moves a centre by 0.1 eV, or by 0.3 for an early metal's d and 0.7 for a metal's p."}, "notes": ["Our DFT code projects the states on free atoms' orbitals, made orthogonal by Löwdin's method, and our own script averages over energy, so counts and shares are approximate.", "A shell's centre is the mean energy of the middle 80% of its filled states, over all its element's atoms, and its marks are the means around their 10% and 90% points. Its count includes its share of the bonds, so a formally empty shell has one too.", "Energies are from the Fermi level, and states are counted down to −12 eV, or −17 for Si 3p. A shell may have gaps between its marks, so its centre is a mean and needn't be a level. Weight in a distant band can pull a mark far out, and the centre too.", "Densities of states are of both spins, and are converged to about 5%, except beside narrow peaks and in dips. Those at the Fermi level are averaged over about 0.1 eV, so beside a steep edge they take in its tail.", "The rest of the states lies in shells that aren't named, such as most elements' outer s, or in no orbital, as between the atoms. Most metals' empty p shells aren't projected on, so their neighbours' counts and shares take in part of that weight.", "The empty d shell of Ca is projected on for the shares, and not for the counts.", "The d shell of Ca is wide enough to take in part of the neighbours' states, so its weight at the Fermi level can be too high."], "structure": {"cell": {"a": 13.048, "b": 4.265, "c": 11.291, "beta": 91.58}, "sites": [["Ca", "4i", 0.1939, 0, 0.796], ["Ca", "4i", 0.3608, 0, 0.492], ["Ca", "4i", 0.4698, 0, 0.7971], ["Cu", "4i", 0.1658, 0, 0.1005], ["Si", "2a", 0, 0, 0], ["Si", "4i", 0, 0, 0.6071], ["Si", "4i", 0.1703, 0, 0.3201], ["Si", "4i", 0.3425, 0, 0.0167]], "relaxed_in": "r²SCAN", "starting_structure": "a guess, made by putting other elements into another crystal's structure, and relaxing or resizing it with learned potentials"}, "values": {"filled_shells": {"Cu 3d": {"electrons_per_atom": 9.7, "centre_eV": -3.53, "lower_mark_eV": -4.3, "upper_mark_eV": -2.3}, "Si 3p": {"electrons_per_atom": 3.5, "centre_eV": -2.4, "lower_mark_eV": -5.8, "upper_mark_eV": -0.6}}, "states_at_the_fermi_level_per_eV_per_atom": 0.29, "mean_states_per_eV_per_atom_in_ranges_from_the_fermi_level": {"−1.5 to 0 eV": 0.52, "−0.3 to 0 eV": 0.33, "0 to 0.3 eV": 0.27, "0 to 1.5 eV": 0.32}, "shares_at_the_fermi_level_percent": {"Si 3p": 51, "Ca 3d": 31, "Cu 3d": 7, "the rest": 11}, "states_at_the_fermi_level_per_eV_per_atom_of_its_element": {"Ca 3d": 0.23, "Cu 3d": 0.15, "Si 3p": 0.32}}, "ground_state": {"method": "r²SCAN", "program": "our DFT code", "energy_above_hull_meV_per_atom": 99, "magnetic_order": "none"}, "notes_on_the_results": {"notes": ["Within 1.5 eV of the Fermi level the density of states, per eV and atom and averaged over about 0.1 eV, is highest (0.74) at −1.10 eV. Within 1.5 eV of the Fermi level it is lowest (0.17) at +0.50 eV."]}, "run_times": {"this_property": ["Our DFT code, r²SCAN single point with density of states, 2 runs (15 atoms, 324 k-points, 1,536-point k-mesh for the density of states): 63 to 96 s each on 16 vCPUs.", "Of these, the runs added for the analysis of the shells (methods run: r²SCAN) used 17 vCPU-minutes.", "Of these, the runs added for the analysis of the Fermi level (methods run: r²SCAN) used 26 vCPU-minutes.", "A calculation may also rest on runs that weren't added for it."]}}